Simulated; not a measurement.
{"material": "P-62m TaN(10-10) on P-1 Ca₂V₂O₇(001)", "family": "metals on semiconductors and insulators", "design": {"substrate": "Ca2V2O7", "film": "TaN", "fit": 1}, "method": "One abrupt interface between two stoichiometric slabs in vacuum, at 0 K, with the film strained to the substrate. Indices are on the axes of each space group's standard setting. Each crystal was relaxed beforehand in r²SCAN+rVV10 in VASP. The learned potential PET-MAD ranked its faces and endings, and with D3 chose the arrangement, and but for magnetic metals and some other magnets set the film's thinning and inner displacements and each slab's far face, which DFT holds as they are. r²SCAN+rVV10 in our DFT code (PAW, 480 eV, dipole correction) relaxed up to 6 Å on each side of the interface, and the same atoms of each slab alone, for up to three pairs of endings. The values are those of the pair with the highest work of separation less the cost of its two cuts, which is the potential's less what the bare slabs gain in DFT. Band edges are those of the unstrained bulk crystals in HSE06, plus any spin–orbit shift from r²SCAN in VASP, lined up by the atoms' potentials in each slab's middle, and followed to the interface along any field there.", "check_against_measurements": {"summary": "The barriers were compared with published measurements on 249 pairs, whatever face was measured and with a pair's two barriers related by its measured gap, and were 0.45 eV off for electrons and 0.53 for holes (root mean square), with the largest misses on wide gaps. Their differences between two substrates under one metal beat predicting none, though for electrons only narrowly without the gaps of over 5 eV, but those between two metals on one substrate didn't: they were 0.44 eV off against 0.38, though 70% of those measured at 0.2 eV or more had the right sign. The works were compared with those of 62 pairs, mostly from liquid drops on ceramics or glass and then raised by 28% (the median by which the solid metals' calculated surface energies exceed their liquids' measured surface tensions), and were 0.76 J/m² too high on average, most of all on nitrides, SiC and diamond, and their differences were worse than predicting none (1.04 against 0.54 J/m²). The dipole is unchecked. Where two metals' barriers were calculated to differ by 0.65 eV or more, the measured difference was typically a third of that, so a ranking of metals is the calculation's, and may not hold in real contacts. The 25 electron barriers that were calculated at 0.6 eV or less, with 1.5 eV or more for holes, were 0.5 eV too low on average. About a fifth of the library was added after this comparison: most of its magnets, ordered alloys and semimetals, every crystal of over 24 atoms, and those with Pr, Nd or a noble gas. Eleven electron barriers with those metals, seven of them Cr's, were then 0.77 eV off, or 0.43 without Cr on BN, which was 2.2 eV too low. Three more were stopped unfinished.", "properties": {"electron barrier": {"bar": "missed, with an error in a change of substrate of 0.63 eV, against a bar of 0.40 and 1.31 for predicting no change", "least_change_taken_as_resolved": "0.65 eV"}, "hole barrier": {"bar": "missed, with an error in a change of substrate of 0.80 eV, against a bar of 0.40 and 1.71 for predicting no change", "least_change_taken_as_resolved": "0.8 eV"}}, "failed": {"a barrier's change between two metals on one substrate": "an error of 0.44 eV, against a bar of 0.40 and 0.38 for predicting no change", "work of separation": "an error in a change of 1.04 J/m², against a bar of 0.45 and 0.54 for predicting no change"}}, "known_limit": "Against measurements of liquid metals on crystals with a gap, this method's works of separation did worse than predicting no change. They are those of ideal, clean faces, and can be many times the measured ones, above all on diamond, SiC and nitrides.", "warnings": ["Nothing tests how far the two crystals would react in time, or whether this interface could be grown. Other faces, endings or oxygen contents can give very different values."], "caution": "Some of these results are doubtful; see the notes after them.", "substrate": {"formula": "Ca2V2O7", "space_group": "P-1", "lattice_lengths_A": [6.649, 6.915, 6.995], "face": "(001)", "cells_in_the_ending": 1, "outer_planes_before_relaxing": "O, O₂ at 1.3 Å, V at 1.8 Å, CaVO at 2.4 Å (the cut goes through a plane of VO₂, and leaves it partly filled, with O)", "on_the_relaxed_bare_face": "each element's outermost atom lies at a depth of 0.0 Å for O, 1.2 Å for V and 2.1 Å for Ca", "hse06_gap_eV": 4.51, "r2scan_rvv10_gap_without_spin_orbit_coupling_eV": 3.19, "spin_orbit_coupling_included": false, "bare_ionisation_energy_eV": 9.27, "bare_electron_affinity_eV": 4.76}, "film": {"formula": "TaN", "space_group": "P-62m", "lattice_lengths_A": [5.193, 5.193, 2.905], "face": "(10-10)", "cells_in_the_ending": 1, "outer_planes_before_relaxing": "TaN, TaN at 1.6 Å, TaN at 2.9 Å", "on_the_relaxed_bare_face": "each element's outermost atom lies at a depth of 0.0 Å for Ta and 0.1 Å for N", "note": "The lattice lengths are the unstrained crystal's, and the bare levels the strained film's.", "bare_work_function_eV": 3.71}, "fit": "6 cells of TaN(10-10) on 2 of Ca₂V₂O₇(001), with [0001] along [1-10], in 91.3 Å² and 240 atoms; the film is strained by +3.8% and −2.9% in the plane and +0.2% along its normal", "values": {"electron_barrier_eV": 0.65, "hole_barrier_eV": 3.86, "work_of_separation_J_per_m2": 2.62, "shortest_distance_across_A": 1.93, "interface_dipole_eV": -1.69}, "standard_errors": {"electron_barrier_eV": 0.2, "hole_barrier_eV": 0.2, "interface_dipole_eV": 0.2}, "definitions": {"electron_barrier_eV": "The substrate's conduction edge less the Fermi level.", "hole_barrier_eV": "The Fermi level less the substrate's valence edge.", "work_of_separation_J_per_m2": "The energy to part the interface into two relaxed slabs, with the film still strained.", "shortest_distance_across_A": "The shortest distance between an atom of the substrate and one of the film.", "interface_dipole_eV": "How far joining raises the film's levels against the substrate's, from where a common vacuum level puts them.", "standard_errors": "Rough allowances for tied endings, a field in a slab, charge in r²SCAN's bands or a semimetal's gap on the k-mesh. They aren't statistical, and leave out the method's own error."}, "search": ["the learned potential PET-MAD, with D3's dispersion, relaxed 96 placings of 6 pairs of endings, and has a work of separation of 2.75 J/m² for this one", "Ca₂V₂O₇ ends, before relaxing and in one cell of its face, in O, O₂ at 1.3 Å, V at 1.8 Å, CaVO at 2.4 Å (the cut goes through a plane of VO₂, and leaves it partly filled, with O)", "TaN ends, before relaxing and in one cell of its face, in TaN, TaN at 1.6 Å, TaN at 2.9 Å"], "other_endings": ["in the same DFT with TaN ending in TaN, TaN at 1.8 Å, which ranks 0.36 J/m² behind: electron barrier 0.67 eV, hole barrier 3.84 eV, dipole −0.92 eV and work of separation 2.17 J/m², with a bare work function of 4.51 eV for TaN and Ta–O nearest across (its joined cell's furthest atom, of O, moved 2.60 Å; less sure, for charge in r²SCAN's own bands, a rearranged joined cell and the start of a reaction or of mixing)", "in the same DFT with TaN ending in TaN, TaN at 1.4 Å, TaN at 3.0 Å, which ranks 0.38 J/m² behind: electron barrier 0.61 eV, hole barrier 3.90 eV, dipole −0.93 eV and work of separation 2.18 J/m², with a bare work function of 4.43 eV for TaN and Ta–O nearest across (its joined cell's furthest atom, of O, moved 2.22 Å; less sure, for charge in r²SCAN's own bands and a rearranged joined cell)"], "bonding": "shortest distance across 1.93 Å (Ta–O, the film's atom first); contacts within 1.17 times their covalent radii and 0.7 Å of both atoms' shortest: Ta–O 9.9 per nm² at 1.93–2.67 Å, Ta–V 1.1 per nm² at 2.60 Å, N–Ca 2.2 per nm² at 2.80–2.86 Å", "structure": {"cell_A": [[-5.811, 6.864, 0.0], [-7.487, -6.864, 0.0], [0.0, 0.0, 46.08]], "symbols": "O O O V V Ca O O Ca O O O O Ca O O Ca V V O O O O O O V V Ca O O Ca O O O O Ca O Ca O V V O O O O O O V V Ca O O Ca O O O O Ca O O Ca V V O O O O O O V V Ca O O Ca O O O O Ca O O Ca V V O O O O O O V V Ca O O Ca O O O O Ca O Ca O V V O O O O O O V V Ca O O Ca O O O O Ca O O Ca V V O O O Ta N N Ta Ta N Ta N N Ta Ta N Ta N N Ta Ta N Ta N N Ta Ta N Ta N N Ta Ta N Ta N N Ta Ta N Ta N N Ta Ta N Ta N N Ta Ta N Ta N N Ta Ta N Ta N N Ta Ta N Ta N N Ta Ta N Ta N N Ta Ta N Ta N N Ta Ta N Ta N N Ta Ta N Ta N N Ta Ta N Ta N N Ta Ta N Ta N N Ta Ta N Ta N N Ta Ta N", "substrate_atoms": 132, "positions_from_the_learned_potential_A": [[-11.96, 0.09, 6.97], [-9.56, -1.37, 7.65], [-7.47, -3.32, 8.41], [-10.93, -0.21, 8.15], [-8.6, -2.15, 8.88], [-4.47, 3.4, 9.14], [-3.59, 1.3, 8.71], [-11.76, -1.1, 9.35], [-1.43, 1.49, 9.46], [-9.68, -3.14, 9.79], [-7.94, -0.94, 9.87], [-6.23, 1.53, 10.93], [-4.7, 3.74, 11.46], [-5.31, 6.04, 11.45], [-2.51, 1.7, 11.56], [-10.57, -0.66, 11.99], [-9.82, -2.83, 12.06], [-5.65, 2.51, 12.19], [-2.99, 0.55, 12.66], [-8.1, -0.47, 12.8], [-7.79, -3.62, 13.0], [-4.67, 1.53, 13.25], [-5.2, 5.66, 14.03], [-10.41, -2.92, 14.28], [-2.59, 0.82, 14.46], [-7.7, -0.21, 14.61], [-4.21, 4.71, 15.1], [-8.4, -3.68, 15.29], [-7.62, -5.85, 15.3], [-8.19, -1.36, 15.71], [-4.53, 1.22, 15.71], [-5.16, 3.51, 15.9], [-11.07, -1.12, 16.29], [-2.72, 1.34, 17.26], [-8.63, -3.29, 17.66], [-9.26, -1.0, 17.85], [-5.6, 1.57, 17.85], [-5.39, 3.89, 18.26], [-7.01, -0.8, 18.26], [-2.1, 2.37, 18.46], [-6.09, 0.43, 18.95], [-11.2, -0.6, 19.1], [-3.38, 3.13, 19.28], [-8.59, -5.44, 19.53], [-9.12, -1.32, 20.31], [-6.07, 3.79, 20.57], [-5.62, 0.76, 20.75], [-10.81, -0.38, 20.88], [-8.18, -2.27, 21.42], [-4.03, 2.96, 21.44], [-3.23, 0.81, 21.67], [-11.46, -1.57, 21.82], [-0.95, 1.05, 21.91], [-9.11, -3.52, 22.16], [-7.62, -1.28, 22.73], [-5.84, 1.09, 23.89], [-4.1, 3.24, 23.85], [-5.0, 5.54, 24.06], [-1.79, 1.27, 24.11], [-10.24, -1.21, 24.04], [-9.33, -3.31, 24.52], [-5.01, 2.19, 24.84], [-2.49, 0.01, 24.97], [-6.59, -3.56, 25.79], [-3.87, 1.05, 25.7], [-6.98, 5.75, 25.6], [-5.31, 0.09, 6.97], [-2.91, -1.37, 7.65], [-6.64, 3.55, 8.41], [-4.28, -0.21, 8.15], [-7.76, 4.71, 8.88], [-5.3, -3.46, 9.14], [-10.24, 1.3, 8.71], [-5.11, -1.1, 9.35], [-8.08, 1.49, 9.46], [-8.85, 3.72, 9.79], [-1.3, -0.94, 9.87], [-7.07, -5.34, 10.93], [-5.54, -3.12, 11.46], [-6.15, -0.82, 11.45], [-9.16, 1.7, 11.56], [-3.92, -0.66, 11.99], [-3.17, -2.83, 12.06], [-6.49, -4.36, 12.19], [-9.63, 0.55, 12.66], [-1.45, -0.47, 12.8], [-6.95, 3.24, 13.0], [-11.32, 1.53, 13.25], [-6.04, -1.21, 14.03], [-3.76, -2.92, 14.28], [-9.24, 0.82, 14.46], [-1.05, -0.21, 14.61], [-5.04, -2.15, 15.1], [-7.56, 3.19, 15.29], [-6.78, 1.02, 15.3], [-1.54, -1.36, 15.71], [-11.18, 1.22, 15.71], [-6.0, -3.35, 15.9], [-4.42, -1.12, 16.29], [-9.37, 1.34, 17.26], [-7.79, 3.57, 17.66], [-2.61, -1.0, 17.85], [-6.44, -5.29, 17.85], [-6.23, -2.97, 18.26], [-6.17, 6.06, 18.26], [-8.74, 2.37, 18.46], [-12.74, 0.43, 18.95], [-4.55, -0.6, 19.1], [-4.22, -3.73, 19.28], [-7.75, 1.43, 19.53], [-2.47, -1.32, 20.31], [-6.88, -2.99, 20.62], [-12.26, 0.79, 20.73], [-4.14, -0.37, 20.89], [-7.34, 4.56, 21.38], [-4.83, -3.9, 21.44], [-9.89, 0.78, 21.71], [-4.73, -1.53, 21.92], [-7.6, 1.09, 21.89], [-8.26, 3.35, 22.18], [-6.72, 5.59, 22.6], [-6.67, -5.83, 23.72], [-4.88, -3.64, 23.77], [-5.7, -1.28, 24.07], [-8.41, 1.29, 24.02], [-3.51, -1.24, 24.41], [-8.42, 3.54, 24.65], [-5.76, -4.79, 24.65], [-9.23, -0.03, 24.67], [-6.06, 3.42, 25.7], [-10.38, 1.07, 25.76], [-8.22, -1.13, 25.78], [-9.95, 1.44, 39.06], [-7.92, 1.23, 39.11], [-6.1, 2.94, 38.16], [-8.21, 3.04, 37.81], [-9.16, 0.13, 36.28], [-7.67, 1.5, 36.32], [-8.25, 3.0, 34.81], [-6.14, 2.9, 34.52], [-8.01, 1.18, 33.57], [-6.38, 4.72, 33.29], [-7.26, 1.87, 31.81], [-5.79, 3.23, 31.74], [-10.09, 1.3, 30.39], [-7.97, 1.19, 30.08], [-6.16, 2.9, 28.91], [-8.34, 2.91, 28.71], [-9.26, 0.01, 27.29], [-7.85, 1.32, 27.43], [-6.21, 4.87, 39.06], [-4.18, 4.66, 39.11], [-9.85, -0.49, 38.16], [-11.96, -0.4, 37.81], [-5.42, 3.56, 36.28], [-11.42, -1.93, 36.32], [-11.99, -0.44, 34.81], [-9.88, -0.54, 34.52], [-4.26, 4.61, 33.57], [-10.12, 1.29, 33.29], [-11.08, -1.61, 31.76], [-9.59, -0.25, 31.84], [-6.41, 4.7, 30.2], [-4.3, 4.6, 29.94], [-9.83, -0.49, 29.2], [-11.9, -0.34, 28.81], [-5.15, 3.82, 27.38], [-11.19, -1.67, 27.29], [-6.08, -3.14, 39.06], [-4.05, -3.35, 39.11], [-2.23, -1.63, 38.16], [-4.34, -1.54, 37.81], [-5.29, -4.45, 36.28], [-3.8, -3.08, 36.32], [-4.38, -1.58, 34.81], [-2.26, -1.68, 34.52], [-4.13, -3.39, 33.57], [-2.51, 0.14, 33.29], [-3.39, -2.71, 31.81], [-1.92, -1.34, 31.74], [-6.21, -3.26, 30.38], [-4.09, -3.37, 30.07], [-2.27, -1.66, 28.88], [-4.44, -1.68, 28.67], [-5.44, -4.59, 27.3], [-3.93, -3.28, 27.37], [-2.34, 0.3, 39.06], [-0.31, 0.09, 39.11], [-5.97, -5.06, 38.16], [-8.08, -4.97, 37.81], [-1.54, -1.01, 36.28], [-7.54, -6.51, 36.32], [-8.12, -5.01, 34.81], [-6.01, -5.11, 34.52], [-0.39, 0.04, 33.57], [-6.25, -3.29, 33.29], [-7.21, -6.19, 31.75], [-5.72, -4.83, 31.84], [-2.54, 0.12, 30.2], [-0.44, 0.03, 29.91], [-5.95, -5.05, 29.22], [-8.03, -4.87, 28.8], [-1.18, -0.58, 27.42], [-7.18, -6.14, 27.33], [-8.02, -0.85, 39.06], [-5.99, -1.06, 39.11], [-4.17, 0.66, 38.16], [-6.28, 0.75, 37.81], [-7.22, -2.16, 36.28], [-5.74, -0.79, 36.32], [-6.31, 0.71, 34.81], [-4.2, 0.61, 34.52], [-6.07, -1.11, 33.57], [-4.44, 2.43, 33.29], [-5.32, -0.42, 31.81], [-3.85, 0.94, 31.74], [-8.16, -0.99, 30.38], [-6.02, -1.1, 30.07], [-4.22, 0.61, 28.92], [-6.39, 0.61, 28.71], [-7.35, -2.3, 27.25], [-5.9, -0.99, 27.41], [-4.27, 2.58, 39.06], [-2.24, 2.37, 39.11], [-7.91, -2.78, 38.16], [-10.02, -2.68, 37.81], [-3.48, 1.27, 36.28], [-9.48, -4.22, 36.32], [-10.06, -2.73, 34.81], [-7.94, -2.82, 34.52], [-2.33, 2.33, 33.57], [-8.19, -1.0, 33.29], [-9.14, -3.91, 31.75], [-7.66, -2.54, 31.83], [-4.47, 2.42, 30.21], [-2.37, 2.32, 29.91], [-7.88, -2.73, 29.17], [-9.98, -2.61, 28.76], [-3.18, 1.6, 27.42], [-9.18, -3.88, 27.26]], "relaxed_positions_A": [[-11.96, 0.09, 6.97], [-9.56, -1.37, 7.65], [-7.47, -3.32, 8.41], [-10.93, -0.21, 8.15], [-8.6, -2.15, 8.88], [-4.47, 3.4, 9.14], [-3.59, 1.3, 8.71], [-11.76, -1.1, 9.35], [-1.43, 1.49, 9.46], [-9.68, -3.14, 9.79], [-7.94, -0.94, 9.87], [-6.23, 1.53, 10.93], [-4.7, 3.74, 11.46], [-5.31, 6.04, 11.45], [-2.51, 1.7, 11.56], [-10.57, -0.66, 11.99], [-9.82, -2.83, 12.06], [-5.65, 2.51, 12.19], [-2.99, 0.55, 12.66], [-8.1, -0.47, 12.8], [-7.79, -3.62, 13.0], [-4.67, 1.53, 13.25], [-5.2, 5.66, 14.03], [-10.41, -2.92, 14.28], [-2.59, 0.82, 14.46], [-7.7, -0.21, 14.61], [-4.21, 4.71, 15.1], [-8.4, -3.68, 15.29], [-7.62, -5.85, 15.3], [-8.19, -1.36, 15.71], [-4.53, 1.22, 15.71], [-5.16, 3.51, 15.9], [-11.07, -1.12, 16.29], [-2.72, 1.34, 17.26], [-8.63, -3.29, 17.66], [-9.26, -1.0, 17.85], [-5.6, 1.57, 17.85], [-5.39, 3.89, 18.26], [-7.01, -0.8, 18.26], [-2.1, 2.37, 18.46], [-6.09, 0.43, 18.95], [-11.2, -0.6, 19.1], [-3.38, 3.13, 19.28], [-8.59, -5.44, 19.53], [-9.12, -1.32, 20.31], [-6.04, 3.82, 20.58], [-5.64, 0.76, 20.74], [-10.8, -0.35, 20.9], [-8.16, -2.25, 21.42], [-3.99, 3.01, 21.5], [-3.23, 0.85, 21.66], [-11.4, -1.52, 21.88], [-0.94, 1.1, 21.93], [-9.09, -3.48, 22.18], [-7.58, -1.25, 22.69], [-5.85, 1.07, 23.83], [-4.07, 3.23, 23.87], [-5.01, 5.54, 24.08], [-1.78, 1.3, 24.09], [-10.29, -1.2, 24.27], [-9.36, -3.26, 24.61], [-5.02, 2.18, 24.8], [-2.47, -0.03, 24.87], [-6.66, -3.62, 25.86], [-3.84, 1.01, 25.6], [-6.98, 5.73, 25.49], [-5.31, 0.09, 6.97], [-2.91, -1.37, 7.65], [-6.64, 3.55, 8.41], [-4.28, -0.21, 8.15], [-7.76, 4.71, 8.88], [-5.3, -3.46, 9.14], [-10.24, 1.3, 8.71], [-5.11, -1.1, 9.35], [-8.08, 1.49, 9.46], [-8.85, 3.72, 9.79], [-1.3, -0.94, 9.87], [-7.07, -5.34, 10.93], [-5.54, -3.12, 11.46], [-6.15, -0.82, 11.45], [-9.16, 1.7, 11.56], [-3.92, -0.66, 11.99], [-3.17, -2.83, 12.06], [-6.49, -4.36, 12.19], [-9.63, 0.55, 12.66], [-1.45, -0.47, 12.8], [-6.95, 3.24, 13.0], [-11.32, 1.53, 13.25], [-6.04, -1.21, 14.03], [-3.76, -2.92, 14.28], [-9.24, 0.82, 14.46], [-1.05, -0.21, 14.61], [-5.04, -2.15, 15.1], [-7.56, 3.19, 15.29], [-6.78, 1.02, 15.3], [-1.54, -1.36, 15.71], [-11.18, 1.22, 15.71], [-6.0, -3.35, 15.9], [-4.42, -1.12, 16.29], [-9.37, 1.34, 17.26], [-7.79, 3.57, 17.66], [-2.61, -1.0, 17.85], [-6.44, -5.29, 17.85], [-6.23, -2.97, 18.26], [-6.17, 6.06, 18.26], [-8.74, 2.37, 18.46], [-12.74, 0.43, 18.95], [-4.55, -0.6, 19.1], [-4.22, -3.73, 19.28], [-7.75, 1.43, 19.53], [-2.47, -1.32, 20.31], [-6.87, -2.99, 20.61], [-12.27, 0.77, 20.72], [-4.14, -0.35, 20.89], [-7.32, 4.59, 21.39], [-4.79, -3.83, 21.48], [-9.87, 0.83, 21.68], [-4.74, -1.49, 21.92], [-7.58, 1.12, 22.0], [-8.24, 3.38, 22.19], [-6.71, 5.65, 22.57], [-6.69, -5.78, 23.6], [-5.0, -3.55, 23.75], [-5.73, -1.24, 24.12], [-8.41, 1.35, 24.11], [-3.51, -1.26, 24.33], [-8.45, 3.53, 24.84], [-5.91, -4.7, 24.59], [-9.25, 0.03, 24.79], [-6.1, 3.39, 25.57], [-10.55, 1.23, 25.62], [-8.13, -1.18, 25.8], [-9.91, 1.38, 39.1], [-7.88, 1.17, 39.15], [-6.06, 2.89, 38.19], [-8.17, 2.98, 37.84], [-9.12, 0.07, 36.32], [-7.63, 1.44, 36.35], [-8.2, 2.94, 34.84], [-6.09, 2.84, 34.55], [-7.96, 1.13, 33.6], [-6.34, 4.66, 33.32], [-7.23, 1.8, 31.84], [-5.76, 3.17, 31.81], [-10.04, 1.25, 30.39], [-7.93, 1.13, 30.09], [-6.11, 2.87, 29.01], [-8.27, 2.87, 28.72], [-9.04, -0.08, 27.38], [-7.72, 1.33, 27.42], [-6.17, 4.82, 39.1], [-4.14, 4.61, 39.15], [-9.8, -0.54, 38.19], [-11.91, -0.45, 37.84], [-5.37, 3.51, 36.32], [-11.37, -1.99, 36.35], [-11.95, -0.49, 34.84], [-9.83, -0.59, 34.55], [-4.22, 4.56, 33.6], [-10.08, 1.23, 33.32], [-10.99, -1.64, 31.83], [-9.5, -0.27, 31.86], [-6.36, 4.66, 30.28], [-4.24, 4.54, 30.08], [-9.82, -0.58, 29.19], [-11.9, -0.45, 28.87], [-5.24, 3.71, 27.37], [-11.26, -1.86, 27.38], [-6.04, -3.19, 39.1], [-4.0, -3.4, 39.15], [-2.19, -1.69, 38.19], [-4.29, -1.59, 37.84], [-5.24, -4.5, 36.32], [-3.75, -3.13, 36.35], [-4.33, -1.64, 34.84], [-2.22, -1.73, 34.55], [-4.09, -3.45, 33.6], [-2.46, 0.09, 33.32], [-3.35, -2.78, 31.84], [-1.89, -1.41, 31.81], [-6.16, -3.32, 30.38], [-4.06, -3.44, 30.08], [-2.22, -1.7, 28.96], [-4.39, -1.73, 28.7], [-5.38, -4.62, 27.34], [-3.88, -3.29, 27.35], [-2.29, 0.24, 39.1], [-0.26, 0.03, 39.15], [-5.93, -5.12, 38.19], [-8.04, -5.03, 37.84], [-1.5, -1.07, 36.32], [-7.5, -6.57, 36.35], [-8.07, -5.07, 34.84], [-5.96, -5.17, 34.55], [-0.35, -0.02, 33.6], [-6.21, -3.35, 33.32], [-7.12, -6.22, 31.83], [-5.63, -4.84, 31.86], [-2.48, 0.08, 30.28], [-0.37, -0.02, 30.06], [-5.93, -5.13, 29.21], [-8.03, -5.0, 28.88], [-1.2, -0.78, 27.38], [-7.25, -6.32, 27.41], [-7.97, -0.9, 39.1], [-5.94, -1.11, 39.15], [-4.12, 0.6, 38.19], [-6.23, 0.69, 37.84], [-7.18, -2.21, 36.32], [-5.69, -0.85, 36.35], [-6.27, 0.65, 34.84], [-4.15, 0.55, 34.55], [-6.03, -1.16, 33.6], [-4.4, 2.37, 33.32], [-5.29, -0.49, 31.84], [-3.82, 0.88, 31.81], [-8.1, -1.03, 30.38], [-5.99, -1.16, 30.09], [-4.16, 0.58, 28.99], [-6.32, 0.58, 28.72], [-7.25, -2.28, 27.34], [-5.77, -0.98, 27.4], [-4.23, 2.53, 39.1], [-2.2, 2.32, 39.15], [-7.87, -2.83, 38.19], [-9.97, -2.74, 37.84], [-3.44, 1.22, 36.32], [-9.43, -4.28, 36.35], [-10.01, -2.78, 34.84], [-7.9, -2.88, 34.55], [-2.28, 2.27, 33.6], [-8.14, -1.06, 33.32], [-9.05, -3.93, 31.83], [-7.57, -2.56, 31.85], [-4.42, 2.37, 30.29], [-2.3, 2.27, 30.06], [-7.87, -2.84, 29.18], [-9.99, -2.73, 28.85], [-3.25, 1.45, 27.38], [-9.28, -4.08, 27.35]], "largest_force_eV_per_A": 0.047}, "notes_on_the_results": {"warnings": ["Ca₂V₂O₇'s bare levels, and so the dipole, are those of its partly filled plane, and may be far from a real surface's. So may the line-up, where the crystals hardly bond.", "The Fermi level has reached r²SCAN's own conduction band, whose carriers hold it back, so the barriers are less sure. The edges are read just behind the relaxed atoms.", "The joined cell has rearranged, moving an atom of O in Ca₂V₂O₇ by 2.5 Å, and another search could end elsewhere."]}, "run_times": ["structure search with the learned potential PET-MAD and D3 (240 atoms): 938 s on 16 vCPUs (AMD EPYC).", "r²SCAN+rVV10 potentials and edges of a bulk crystal in our DFT code (22 atoms): 8 s on 16 vCPUs (AMD EPYC).", "HSE06 band edges of a bulk crystal in our DFT code (22 atoms): 12 s on 60 vCPUs (AMD EPYC).", "r²SCAN+rVV10 relaxation of a slab in our DFT code, 9 runs (108 to 240 atoms): 139 to 2,668 s each on 16 vCPUs (AMD EPYC, Intel Xeon).", "r²SCAN+rVV10 single point of a slab in our DFT code, 3 runs (240 atoms): 244 to 467 s each on 60 vCPUs (Intel Xeon).", "r²SCAN+rVV10 single point of a slab in our DFT code, 4 runs (108 to 132 atoms): 89 to 190 s each on 16 vCPUs (Intel Xeon)."]}